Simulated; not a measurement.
{"formula": "Y5NbRu6", "space_group": "Immm", "property": "Bader charges", "method": {"name": "r²SCAN, with Bader's analysis of the density", "program": "our DFT code", "known_error": "In our tests on over 100 crystals, our DFT code's and VASP's mean charges of an element differed by 0.01 e in the median, and by about 0.3 e at most, in perchlorates, where our DFT code's match a calculation with all the electrons."}, "notes": ["Sites are numbered by element in the order of the structure's list, and are given only where an element's atoms differ by 0.05 e or more.", "A Bader charge is not an oxidation state: in a salt it's usually smaller, and in an alloy it also counts how the atoms share the space.", "Our own script averages the atoms' charges, and gives any maximum of the density on a bond between two like atoms of a non-metal or metalloid to those atoms.", "Electrons between the atoms, as in an electride, count as an atom's unless the density has a maximum there."], "values": {"mean_charges_e": {"Y": 1.51, "Nb": 1.11, "Ru": -1.44}, "charges_of_unlike_sites_e": {"Ru1": -1.32, "Ru2": -1.51}, "mean_basin_volumes_Å3": {"Y": 14.1, "Nb": 14.6, "Ru": 23.5}}, "structure": {"cell": {"a": 4.74, "b": 6.735, "c": 14.16}, "sites": [["Y", "2a", 0, 0, 0], ["Y", "4i", 0, 0, 0.3323], ["Y", "4j", 0.5, 0, 0.1653], ["Nb", "2d", 0.5, 0, 0.5], ["Ru", "4h", 0, 0.2283, 0.5], ["Ru", "8l", 0, 0.2629, 0.1566]], "relaxed_in": "r²SCAN", "starting_structure": "a guess, made by putting other elements into another crystal's structure, and relaxing or resizing it with learned potentials"}, "ground_state": {"method": "r²SCAN", "program": "our DFT code", "energy_above_hull_meV_per_atom": 24, "magnetic_order": "none"}, "run_times": {"this_property": ["Our DFT code, r²SCAN single point with Bader charges (12 atoms, 432 k-points): 13 s on 16 vCPUs (AMD EPYC)."]}}